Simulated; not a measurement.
{"title": "Cd dissolved in ordered TiTaN₂", "series": ["Cd in conducting nitrides, between the sites", "Cd in conducting nitrides, on a metal's site", "Cd in conducting nitrides, on a non-metal's site", "Guests in ordered TiTaN₂, between the sites", "Guests in ordered TiTaN₂, on the N site", "Guests in ordered TiTaN₂, on the Ta site", "Guests in ordered TiTaN₂, on the Ti site"], "method": "Plane-wave PAW DFT in our DFT code, in a neutral periodic cell of the ideal crystal, of fixed size, at 0 K, with no zero-point energy or spin–orbit coupling. The learned potential PET-OMat-S 1.0 proposed starting structures, and gives none of the values. r²SCAN relaxed them with quicker settings: a 2×2×2 k-mesh, a smearing of 0.2 eV, coarser grids, larger cores for a host's late metals, and plane waves that fade out around 390 eV. r²SCAN's energies are single points at those structures, on a 6×6×6 mesh (interpolated from a coarser one) with that cutoff at 510 eV and a search for lower electronic and magnetic states, and are extrapolated from a smearing of 0.1 eV to none. PBEsol, RPBE and optB86b-vdW gave single points on the coarse mesh, with spin only where r²SCAN has moments and with those structures stretched to each one's own lattice, and take r²SCAN's correction for the mesh. Tantalum has 13 valence electrons.", "definitions": "A solution energy is that of putting one guest atom in the crystal, and is positive where that costs energy. The guest comes from hexagonal close-packed Cd. A removed host atom joins its own pure element (hexagonal close-packed Ti; body-centred cubic Ta; N₂ gas), so energies for different sites aren't for one equilibrium. A relaxation volume is by how much the defect would swell the crystal at a fixed shape (which the bulk modulus also assumes), from the cell's pressure. The strain energy is roughly what that swelling would take off the solution energy, and hasn't been taken off.", "known_errors": "These solution energies haven't been checked against measurements. In tests, a final mesh 1.6 times as dense moved 9 solution energies by 0.03 eV on average (0.9% of their size, and 0.06 eV at most). Cells of twice the size moved 15 solution energies by 0.05 eV on average (1.4% of their size, and 0.19 eV at most). VASP in our DFT code's place moved 9 solution energies by 0.01 eV on average (0.3% of their size, and 0.03 eV at most).", "host": {"name": "ordered TiTaN₂", "structure": "rock salt with its two metals in the γ-LiFeO₂ order, as a model of the random alloy", "space_group": "I4_1/amd (141)", "r²SCAN lattice constants, Å": [4.319, 4.319, 8.647], "r²SCAN bulk modulus, GPa": 322, "supercell": "128 sites, at least 12.22 Å from their images", "formation energy, eV per atom": {"r²SCAN": -1.5, "PBEsol": -1.53, "RPBE": -1.12, "optB86b-vdW": -1.53}, "r²SCAN mean Bader charges, e": {"Ti": 1.74, "Ta": 2.06, "N": -1.9}}, "sites": {"on the Ti site": {"solution energy, eV": {"against pure Ti": {"r²SCAN": 5.12, "PBEsol": 5.7, "RPBE": 5.22, "optB86b-vdW": 5.54}}, "agreement": "r²SCAN, PBEsol, RPBE and optB86b-vdW put it from 5.12 to 5.70 eV, a spread of 11% of r²SCAN's value.", "in r²SCAN": {"guest's nearest atoms' distances, Å": {"N": [2.27, 2.27, 2.27, 2.27, 2.28, 2.28]}, "guest's Bader charge, e": 1.14, "guest's Bader volume, Å³": 11.6, "guest's moment, μB": 0.0, "relaxation volume, Å³": 7.7, "those distances in the perfect crystal, Å": {"N": [2.14, 2.14, 2.16, 2.16, 2.16, 2.16]}, "guest's distance from the site, Å": 0.0, "largest move of a host atom, Å": 0.13, "strain energy of the fixed cell, eV": 0.05, "atoms around the guest (x y z from it, Å)": "N 0.00 0.00 -2.27; N 0.00 0.00 2.27; N 0.00 2.27 0.00; N 0.00 -2.27 0.00; N 2.28 0.00 0.01; N -2.28 0.00 0.01; Ti 2.21 -0.01 -2.19; Ti -2.21 0.00 -2.19; Ti 0.00 2.21 2.21; Ti 0.00 -2.21 2.21; Ta 2.21 -2.23 0.01; Ta -2.21 -2.23 0.01; Ta -2.21 2.23 0.01; Ta 2.21 2.23 0.00; Ta 2.23 0.00 2.23; Ta -2.23 0.00 2.23; Ta 0.00 2.24 -2.23; Ta 0.00 -2.24 -2.23"}}, "on the Ta site": {"solution energy, eV": {"against pure Ta": {"r²SCAN": 3.5, "PBEsol": 4.21, "RPBE": 3.72, "optB86b-vdW": 4.01}}, "agreement": "r²SCAN, PBEsol, RPBE and optB86b-vdW put it from 3.50 to 4.21 eV, a spread of 20% of r²SCAN's value.", "in r²SCAN": {"guest's nearest atoms' distances, Å": {"N": [2.26, 2.26, 2.27, 2.27, 2.28, 2.29]}, "guest's Bader charge, e": 1.14, "guest's Bader volume, Å³": 11.7, "guest's moment, μB": 0.0, "relaxation volume, Å³": 5.7, "those distances in the perfect crystal, Å": {"N": [2.16, 2.16, 2.16, 2.16, 2.19, 2.19]}, "guest's distance from the site, Å": 0.01, "largest move of a host atom, Å": 0.12, "strain energy of the fixed cell, eV": 0.03, "atoms around the guest (x y z from it, Å)": "N 0.00 -2.26 0.02; N 0.00 2.26 0.02; N -2.27 0.00 0.00; N 2.27 0.00 0.00; N 0.00 0.00 -2.28; N 0.00 0.00 2.29; Ti 0.00 -2.21 -2.17; Ti 0.00 2.21 -2.17; Ti 2.18 0.00 2.20; Ti -2.18 0.00 2.20; Ti 2.20 -2.19 0.01; Ti -2.20 -2.20 0.01; Ti 2.20 2.20 0.01; Ti -2.20 2.20 0.02; Ta 2.19 0.00 -2.23; Ta -2.18 0.01 -2.23; Ta 0.00 -2.19 2.23; Ta 0.00 2.20 2.23"}}, "on the N site": {"solution energy, eV": {"against pure N": {"r²SCAN": 9.94, "PBEsol": 9.97, "RPBE": 9.1, "optB86b-vdW": 9.82}}, "agreement": "r²SCAN, PBEsol, RPBE and optB86b-vdW put it from 9.10 to 9.97 eV, a spread of 9% of r²SCAN's value.", "in r²SCAN": {"guest's nearest atoms' distances, Å": {"Ti": [2.37, 2.43, 2.52], "Ta": [2.49, 2.5, 2.61], "N": [2.71, 2.89, 2.92, 2.95, 2.96, 2.98]}, "guest's Bader charge, e": -0.58, "guest's Bader volume, Å³": 16.6, "guest's moment, μB": 0.0, "relaxation volume, Å³": 18.5, "those distances in the perfect crystal, Å": {"Ti": [2.14, 2.16, 2.16], "Ta": [2.16, 2.16, 2.19]}, "guest's distance from the site, Å": 0.23, "largest move of a host atom, Å": 0.45, "strain energy of the fixed cell, eV": 0.27, "atoms around the guest (x y z from it, Å)": "Ti -0.05 -0.28 2.35; Ti -0.06 2.39 -0.41; Ta 2.45 -0.13 -0.41; Ta -2.47 -0.22 -0.35; Ti 0.02 -2.50 -0.32; Ta -0.05 -0.16 -2.60; N 0.00 1.96 1.86; N 2.14 -0.13 1.93; N -2.18 -0.10 1.94; N 2.13 2.03 -0.23; N -0.05 -2.29 1.88; N -2.19 2.01 -0.23; N 2.17 -2.25 -0.22; N -0.02 2.03 -2.41; N -2.18 -2.31 -0.22; N 2.12 -0.10 -2.48; N -2.19 -0.10 -2.45; N -0.01 -2.30 -2.36"}}, "added, as an interstitial": {"solution energy, eV": {"r²SCAN": 11.66, "PBEsol": 12.6, "RPBE": 11.67, "optB86b-vdW": 12.14}, "agreement": "r²SCAN, PBEsol, RPBE and optB86b-vdW put it from 11.66 to 12.60 eV, a spread of 8% of r²SCAN's value.", "in r²SCAN": {"form": "The guest is on a site of Ta, 0.36 Å from its centre. Empty or shared site: Ti (3.4 Å from the guest). An atom of Ta (3.1 Å from the guest) stands on a site of Ti. An atom of Ti (2.5 Å from the guest) lies off the sites, 1.95 Å from an atom of N. An atom of Ti (4.3 Å from the guest) lies off the sites, 1.96 Å from an atom of N.", "guest's nearest atoms' distances, Å": {"N": [2.13, 2.14, 2.29, 2.34, 2.37, 2.38], "Ti": [2.54]}, "guest's Bader charge, e": 1.07, "guest's Bader volume, Å³": 11.5, "guest's moment, μB": 0.0, "relaxation volume, Å³": 29.0, "atoms around the guest (x y z from it, Å)": "N 2.11 0.30 0.03; N -0.31 -2.12 0.00; N -0.26 0.23 -2.26; N -0.28 0.24 2.31; N -2.36 -0.06 0.16; N 0.07 2.38 0.14; Ti -1.71 1.76 0.64; Ti 1.97 -2.02 0.01; Ti 1.94 0.30 -2.24; Ti -0.20 -1.99 2.24; Ta -0.30 -1.99 -2.25; Ta 1.94 0.29 2.30; Ta -2.44 0.42 -1.93; Ta -0.43 2.44 -1.96; Ti 2.03 2.49 -0.06; Ti -2.51 -2.06 0.00; N 1.86 -1.84 -2.06; N 1.88 -1.84 2.08; Ti -0.04 2.48 2.37; Ta -2.54 0.05 2.35", "strain energy of the fixed cell, eV": 0.65}}}, "run_times": ["r²SCAN relaxation of the perfect supercell, in our DFT code (128 atoms): 82 s on 16 vCPUs (AMD EPYC).", "r²SCAN single points at the full cutoff, on the fine mesh with a search for lower electronic states, and on the coarse mesh, in our DFT code (128 atoms): 733 s on 32 vCPUs (AMD EPYC).", "single points in PBEsol, RPBE, optB86b-vdW, in our DFT code (128 atoms): 118 s on 8 vCPUs (AMD EPYC).", "relaxations of a reference crystal or molecule in each functional, in our DFT code, 10 runs (1 to 8 atoms): 5 to 110 s each on 8 vCPUs (AMD EPYC).", "a search for single sites' forms with the learned potential PET-OMat-S 1.0, which only proposes structures, 3 runs (128 atoms): 66 to 90 s each on 4 vCPUs (AMD EPYC).", "r²SCAN relaxations of one site, in our DFT code, 3 runs (128 atoms): 104 to 258 s each on 8 vCPUs (AMD EPYC 9755).", "r²SCAN single points at the full cutoff, on the fine mesh with a search for lower electronic states, and on the coarse mesh, in our DFT code, 9 runs (128 to 129 atoms): 44 to 68 s each on one H100.", "single points in PBEsol, RPBE, optB86b-vdW, in our DFT code, 4 runs (128 to 129 atoms): 11 to 45 s each on one H100.", "a search for forms and paths with the learned potential PET-OMat-S 1.0, which only proposes structures (129 atoms): 1,464 s on 8 vCPUs (Intel Xeon).", "a stretch of the search for the lowest path, which is many r²SCAN relaxations and elastic bands, in our DFT code (129 atoms): 603 s on one H100."]}